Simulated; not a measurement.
{"property": "local vibrational modes of a defect", "host": "monoclinic HfO₂", "formula": "HfO2", "defect": "an interstitial N", "symbol": "N_i", "charge": "-1", "space_group_of_the_host": "P2_1/c", "series": ["Local modes of an interstitial atom in monoclinic HfO₂", "Local modes of N_i in monoclinic HfO₂, by charge", "Local modes of N_i(-1) across hosts"], "method": "Every value is calculated by DFT, and not measured, in the plane-wave PAW program VASP 6.6.1, and is in the meta-GGA r²SCAN unless it's under another method's name. The cell has 96 sites, on the lattice of r²SCAN in our DFT code, with one mean-value k-point, a cutoff of 500 eV and the PAW files Hf_sv_GW, N_GW_new and O_GW_new. Its charge has a uniform background, and its forces no correction for that. Each run began with a rough one in PBEsol, from neutral atoms, whose mismatch in charge can set off a BRMIX warning there. The form and spin that it starts from were the lowest at this charge in HSE06, in a search of many sites, shapes and spins in our DFT code, on an earlier build, in which this charge is stable for some Fermi levels. That leaves out states whose carrier spreads into the host's bands. Such a search misses a lower form in about 4% of cases. r²SCAN relaxed that start, and moved the light atom (N#1) by ±0.02 Å along three axes. The other force constants began as the perfect supercell's in r²SCAN, with guessed springs for new bonds. Those that a local mode needs were then calculated, by further moves along it, until at least 95% of it lay along calculated moves. That analysis is by our own code. To compare methods, the screened hybrid HSE06 and the GGAs PBEsol and RPBE were each set to relax the defect in that cell, and to move it there along the highest of those modes, up to three (only the highest of a degenerate set), allowing for a small change in their shape. All keep that one lattice. Each method's own would change its values. There is no dispersion term, spin–orbit coupling, temperature or zero-point expansion of the lattice.", "lab_check": "For modes of heavier atoms, r²SCAN passed a check against 45 measured lines in semiconductors, with none in an oxide. It found no mode for one. Its harmonic values of the rest were 2.0% off on average and 9% at worst, and its changes between defects in one host were 8% off, with the right sign in 269 of the 270 that were over 3%. HSE06 was about 2% off, and PBEsol and RPBE 3 to 4% too low. Over both H and heavier atoms, 45 isotope shifts were 4.6% off. Most of the measured lines were read in abstracts, reviews and tables, and no mode in a gap of the host's bands was among them.", "known_error": "In 95 defects in oxides, nitrides and other crystals with wide gaps, a cell of about twice this size changed local modes by 0.5% on average and 2.6% at most, but for one that relaxed otherwise. A 2×2×2 k-mesh changed those of about 120 defects by 0.2% on average and 3% at most. Harder PAW files at 950 eV changed 115 defects' modes by 0.5% on average and 7% at most. Moving every atom changed three defects' by at most 0.2%. A mode near a band's edge can count as local in one cell and not in another, and one can be missed if it's weakly localised, above all in a gap, or if it lies mostly on a displaced neighbour. Under 1,000 cm⁻¹ HSE06's values, which come from its forces, are now and then rough. ", "definitions": "A local mode here lies outside the perfect crystal's phonon bands (over 1% above their top, or in a gap and 2.5% clear of them), and has at least 30% of its kinetic energy on the light atoms and their neighbours. The defect's other atoms may have modes of their own, which are given apart, and only where they were calculated and lie over 2% above the bands. The point group is that of the atoms within about 3 Å of the defect, to 0.05 Å. Modes that it makes degenerate are given as one, at their mean, since the cell's shape and its k-points can split them, and can lower the point group too. Wavenumbers are harmonic unless they're called anharmonic, and are for each element's commonest isotope. Whether a mode shows in infrared absorption or Raman scattering isn't calculated. A light atom's force constants and own wavenumbers are with every other atom held, along its three principal axes, and aren't lines of a spectrum. Its quartiles are those of the wavenumbers among which its kinetic energy along that axis is shared once all atoms move. Inside the host's bands these are rough, since they rest mostly on the perfect crystal's force constants, and are no sharp lines. A small v is a vacancy.", "notes": ["In the search r²SCAN preferred a somewhat different structure, so in r²SCAN this one may be metastable."], "structure_in_r²SCAN": {"shape": "One N lies 0.65 Å from a 3-fold site of O, with 1 O at 1.50 Å and 3 Hf at 2.09 to 2.14 Å.", "point_group": "C1", "atoms_Å": {"N#1": "0.000 0.000 0.000", "O#2": "-0.768 1.050 0.755", "Hf#3": "-1.475 -1.043 1.051", "Hf#4": "-1.030 1.085 -1.529", "Hf#5": "1.366 1.549 0.567"}, "largest_force_left_eV/Å": 0.01}, "electrons_in_r²SCAN": {"net_spin_μB": 0, "least_gap_within_one_spin_at_the_k_point_eV": 3.72, "energies_of_other_net_spins_above_it_unrelaxed_eV": {"2 μB": 3.9}}, "top_of_the_host's_phonon_bands_in_r²SCAN": "820 cm⁻¹, from the force constants of a perfect cell of 144 sites. Those lack the long-range field of the longest longitudinal optical waves, which may lie higher, or in a gap. Without that field a gap among the optical bands can also close, and a mode in it then isn't listed.", "local_modes": [{"r²SCAN_wavenumber_cm⁻¹": 886, "degeneracy": 1, "lies": "8% above the host's phonon bands", "motion": "It mainly stretches O#2–N#1.", "shares_of_its_kinetic_energy": {"N#1": 0.52, "O#2": 0.46}, "moves_for_a_longest_of_1": {"N#1": "0.57 -0.68 -0.46", "O#2": "-0.46 0.64 0.39"}, "changes_of_bonds_with_those_moves": {"N#1–O#2": 1.88, "N#1–Hf#3": 0.31, "N#1–Hf#4": 0.3, "N#1–Hf#5": 0.26}, "isotopes_in_r²SCAN": [{"change": "¹⁵N in place of ¹⁴N at N#1", "wavenumber_cm⁻¹": 871, "shift_cm⁻¹": -15.3}, {"change": "¹⁸O in place of ¹⁶O at O#2", "wavenumber_cm⁻¹": 863, "shift_cm⁻¹": -22.7}], "by_method_cm⁻¹": {"r²SCAN": 886, "HSE06": 942, "PBEsol": 886, "RPBE": 849}, "methods'_range_as_%_of_their_mean": 10.4}], "light_atoms_in_r²SCAN": [{"atom": "N#1", "neighbours_Å": {"O#2": 1.505, "Hf#3": 2.09, "Hf#4": 2.14, "Hf#5": 2.142}, "principal_axes": [{"axis": "0.81 -0.41 -0.43", "force_constant_eV/Å²": 24.9, "own_wavenumber_cm⁻¹": 695, "quartiles_cm⁻¹": [370, 730, 890]}, {"axis": "0.40 0.91 -0.12", "force_constant_eV/Å²": 22.5, "own_wavenumber_cm⁻¹": 660, "quartiles_cm⁻¹": [580, 680, 760]}, {"axis": "-0.44 0.07 -0.90", "force_constant_eV/Å²": 13.2, "own_wavenumber_cm⁻¹": 506, "quartiles_cm⁻¹": [410, 500, 550]}]}], "bonds_by_method_Å": {"N#1–O#2": {"r²SCAN": 1.505, "HSE06": 1.48, "PBEsol": 1.494, "RPBE": 1.522}}, "host_crystal": {"primitive_cell_Å": ["5.1136 0.0000 -0.0068", "0.0000 5.1816 0.0000", "-0.8647 0.0000 5.2237"], "supercell_matrices": {"96 sites": [[0, 0, -2], [2, 0, 1], [-1, -2, 0]]}}, "run_times": ["r²SCAN relaxation, force constants and local modes, in VASP, in the small cell (97 atoms): 1,652 s on 16 vCPUs (AMD EPYC).", "HSE06 relaxation and displacements, in VASP, in the small cell (97 atoms): 2,917 s on 32 vCPUs (Intel Xeon).", "PBEsol relaxation and displacements, in VASP, in the small cell (97 atoms): 562 s on 16 vCPUs (AMD EPYC).", "RPBE relaxation and displacements, in VASP, in the small cell (97 atoms): 756 s on 16 vCPUs (AMD EPYC).", "r²SCAN single point at another spin, in VASP, in the small cell (97 atoms): 152 s on 32 vCPUs (AMD EPYC)."]}